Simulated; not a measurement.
{"series": "Adsorption of C4F8 on H-ended (100) faces", "what_changes": "the semiconductor", "about": "These values are gathered from the members' own records, and the series may have further members that aren't given here. A pair of members is compared in the methods that have both. The methods disagree on it if two put it in opposite orders, each by more than any stated margin, and it's otherwise too close to tell if one is within that margin. Signs are counted likewise. A percentage is null where the mean size is within the margin. Agreement between methods doesn't show that they're right.", "quantities": [{"quantity": "adsorption energy, in eV", "methods_and_checks": ["Plane-wave PAW DFT, with one adsorbate in a periodic slab's cell. A learned potential proposed the poses, r²SCAN+rVV10 relaxed the best, and the other functionals took its lowest structure, which they relaxed again on metals and left as it was elsewhere, so another form may be lower in them. Each value is for the lowest structure found in which the adsorbate stays whole, counted from the clean slab and the free adsorbate, and is negative for binding. A member that reacted in every start, or in effect in its lowest structure, is missing. Reactions weren't searched for and no barrier was calculated, so a member with no remark on a lower product may be only metastable too. Members can also differ in their cell, as each one's coverage shows, and unlike surfaces in their slab's thickness and in how fully they're ended."], "members": [{"member": "Si(100)-(2×1), with one H on each dimer atom", "note": "0.8 per nm²; no bond to the surface; its class is unchecked against measurements", "r²SCAN+rVV10": -0.3, "rev-vdW-DF2": -0.24, "RPBE-D3": -0.15, "HSE06-D3": -0.23, "ωB97M-V": -0.34}, {"member": "Si₀.₅Ge₀.₅(100)-(2×1), with one H on each dimer atom", "note": "0.8 per nm²; no bond to the surface; its class is unchecked against measurements", "r²SCAN+rVV10": -0.31, "rev-vdW-DF2": -0.24, "RPBE-D3": -0.17, "HSE06-D3": -0.26, "ωB97M-V": -0.35}, {"member": "Ge(100)-(2×1), with one H on each dimer atom", "note": "0.8 per nm²; no bond to the surface; its class is unchecked against measurements", "r²SCAN+rVV10": -0.31, "rev-vdW-DF2": -0.23, "RPBE-D3": -0.16, "HSE06-D3": -0.26, "ωB97M-V": -0.34}], "agreement": {"margin": 0.05, "all methods": {"on_each_member's_sign": {"agree": 3, "disagree": 0}, "on_each_pair's_order": {"agree": 0, "disagree": 0, "too_close_to_tell": 3}}, "rev-vdW-DF2 against r²SCAN+rVV10": {"on_each_member's_sign": {"agree": 3, "disagree": 0}, "on_each_pair's_order": {"agree": 0, "disagree": 0, "too_close_to_tell": 3}, "mean_difference": 0.07, "mean_absolute_difference_as_percent_of_the_mean_size": 22.8, "mean_absolute_difference_in_changes_between_members_as_percent_of_their_mean_size": null}, "RPBE-D3 against r²SCAN+rVV10": {"on_each_member's_sign": {"agree": 3, "disagree": 0}, "on_each_pair's_order": {"agree": 0, "disagree": 0, "too_close_to_tell": 3}, "mean_difference": 0.147, "mean_absolute_difference_as_percent_of_the_mean_size": 47.8, "mean_absolute_difference_in_changes_between_members_as_percent_of_their_mean_size": null}, "HSE06-D3 against r²SCAN+rVV10": {"on_each_member's_sign": {"agree": 3, "disagree": 0}, "on_each_pair's_order": {"agree": 0, "disagree": 0, "too_close_to_tell": 3}, "mean_difference": 0.0567, "mean_absolute_difference_as_percent_of_the_mean_size": 18.5, "mean_absolute_difference_in_changes_between_members_as_percent_of_their_mean_size": null}, "ωB97M-V against r²SCAN+rVV10": {"on_each_member's_sign": {"agree": 3, "disagree": 0}, "on_each_pair's_order": {"agree": 0, "disagree": 0, "too_close_to_tell": 3}, "mean_difference": -0.0367, "mean_absolute_difference_as_percent_of_the_mean_size": 12.0, "mean_absolute_difference_in_changes_between_members_as_percent_of_their_mean_size": null}}}]}